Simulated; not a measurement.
{"film": "amorphous InGaZnO₄ (cooled at 270 K/ps)", "defect": "one H in an oxygen vacancy", "series": "Single H atoms in oxygen vacancies in amorphous InGaZnO₄ (cooled at 270 K/ps), from site to site", "method": "Plane-wave PAW DFT in our DFT code, at the one k-point (¼, ¼, ¼) and at the film's own fixed lattice. r²SCAN found the structures, with the middle of a smooth cutoff at 330 eV in the searches and then at 540 eV. HSE06, DD-PBE0 and HISS are single points at those structures, at 510 eV. DD-PBE0 has 1/ε∞ = 0.279 of exact exchange, by the film's calculated ε∞, and HISS is a double range-separated hybrid. An even number of electrons was relaxed without spin, and then tested for a lower magnetic state in r²SCAN, but in the hybrids only at saddles with a narrow gap. \"HSE06, relaxed\" is no single point, but has each structure converged again in HSE06. At each charge DFT relaxed starting structures about the site, and for a full shell that stayed there a learned potential proposed more. The lowest form at the site was taken, which needn't be the lowest in the cell. Where hops were searched, it then settled, step by step, into any lower minimum that it reaches with its electrons kept, either over less than 0.2 eV or, if that minimum is no hop away, by a way no higher than its lowest hop. Values are for the settled form unless they say otherwise. Only forms with the H on metal were searched, and a hydroxyl beside trapped electrons may lie lower. Further electrons count as the defect's if a metal within 4.2 Å of the H has a good share of them, so their trap may be a new bond beside it. Some starts at −1 moved metals or an O by 1 to 3 Å to make room for one, and how fast such a form arises is unknown. The learned potential followed up only the first round of those starts, and only where that gave a new or lower form. A hop moves an O or H by over 1.5 Å to another site, or changes what an H is bonded to. It keeps any trapped electrons at every minimum and saddle on its way, and in r²SCAN has a barrier back of at least 0.15 eV. Its barrier is r²SCAN's highest saddle over the start, with no zero-point energy or correction for images. Where it has several, those within 0.1 eV of that one were tested too, and some lower ones, as where its prefactor is large. Its rate adds the waiting time over any of them that lengthens the wait by a quarter or more in some method. An untested one may still be the slowest. A rate is along that one way, and counts no time in any minimum but the start. A hop's end may fall further. A single hop may be undone, so these aren't the activation energies of diffusion. Climbing-image nudged elastic bands (NEBs) ran towards the likeliest neighbouring minima. A saddle was sought at each hump, and any that converged was relaxed down both sides, until saddles, or NEBs with no hump, joined the two ends, or a few rounds had run. The lowest hops found are given, with each sort of end in turn. Rates are from harmonic transition-state theory with quantum modes and no thermal expansion, times Skodje and Truhlar's tunnelling factor for a parabolic barrier. A prefactor is one saddle's rate divided by exp(−barrier/kT), so it includes the zero-point energy, which the barrier leaves out. Every method's rate has r²SCAN's prefactor, in which any other mode within 15 cm⁻¹ of zero counts as 15. The modes are the whole cell's, at the lower cutoff. Structures and charges are r²SCAN's. In, Ga and Zn count as bonded to O within 2.65, 2.35 and 2.5 Å, and to H within 2.45, 2.2 and 2.25. A bond to O is broken or made if it passes that by 0.15 Å on both sides. Coordinates are in Å from the O, the vacant site, the H or the middle of two H.", "film's_making": "The film is modelled by 8 cubic, periodic and stoichiometric cells of 168 atoms, with no surface and no hydrogen of their own. A learned potential cooled each from a melt, at 270 K/ps from 1,900 to 700 K, at no pressure. r²SCAN relaxed the cells to zero pressure, though a cube keeps a shear stress of about 1 GPa, and aged them: it put a vacancy (neutral, and +2) or a proton at each O, or a hydride beside each metal atom, relaxed, undid that and relaxed again, and kept any form that was over 0.04 eV lower with no O–O or metal–metal bond. A wider search can still find lower ones. A sputtered or ALD film isn't made so, and its structure may differ.", "known_errors": "At 34 sites r²SCAN's search was repeated with twice the effort and another seed. Of their 50 lowest barriers, 37 stayed within 0.05 eV. The rest moved by a median of 24%, and three several-fold, mostly as the defect began in another form. At the full cutoff and with opposite finite differences, 12 hops' r²SCAN prefactors moved by 0.08 of a decade (root mean square; 20%), but the harmonic approximation itself wasn't tested. Converged again in cells eight times as large, in r²SCAN at the lower cutoff, 61 barriers moved by 0.10 eV (root mean square; 12% of their mean), and most where the defect rearranges the film widely. Nine more had saddles whose filled level lay over r²SCAN's conduction edge or within 0.3 eV of it, and at least four of those ionised. Even with their electrons kept at the defect, the nine fell by 25% on average (17% in HSE06 at those structures), and two by over 75%. At the same structures, 31 r²SCAN barriers differed in VASP by 0.05 eV (root mean square; 6%). Against the RPA at the same structures, 36 barriers of defects with H were on average 12% lower in r²SCAN, and 7 to 8% in HSE06 and DD-PBE0, while HISS's scattered by 12%. For 24 of bare vacancies, the root mean square difference was 5% in HSE06 and DD-PBE0, 10% in r²SCAN and 14% in HISS.", "lab_check": "We found no measured barrier or rate that is known to be this defect's, so these values are unchecked. Models of films' anneals and transistors' drift that were built on like calculations have missed their tests against measurements.", "cell": {"atoms": "In24 Ga24 Zn24 O96", "side_Å": 13.01, "film's_density_g/cm³": 5.75}, "site": "cell 3, site 121 (In2Zn2), an O that was chosen at random, apart from its cell's others", "charges": [{"charge": "+1", "start": {"vacant_O_site_in_the_perfect_film": {"its_metals_(and_how_many_O_each_has)": "Zn at 2.00 Å (4 O), In at 2.12 Å (5 O), Zn at 2.19 Å (4 O), In at 2.27 Å (5 O)", "Bader_charge_e": -1.29, "electron's_potential_energy_over_the_mean_at_O_eV": -0.23}, "hydrogen_is": "H on metal", "hydrogen": [{"nearest_O_Å": 2.622, "its_metals": "In at 1.92 Å (4 O), In at 2.06 Å (4 O)", "Bader_charge_e": -0.46}]}, "search": "36 relaxations at neighbouring places, 24 NEBs and 24 saddles", "hops": [{"hop": "from H on metal to a hydroxyl", "saddles_on_the_way": 1, "H_moves_Å": [2.26], "film's_change": {"furthest_move": "Zn by 0.84 Å", "move_over_0.5_Å": "2 Zn and 1 In", "bonds_broken": "1 In–O and 1 Zn–O", "bonds_made": "1 In–O and 1 Zn–O"}, "saddle": {"its_unstable_mode_moves_most": "H", "hydrogen": [{"nearest_O_Å": 1.447, "next_O_Å": 2.79, "between_those_O_Å": 3.17, "nearest_O's_metals": "Zn at 1.99 Å (4 O), In at 2.30 Å (5 O), In at 2.38 Å (5 O), In at 2.63 Å (6 O)", "its_metals": "Zn at 1.88 Å (3 O), In at 1.96 Å (5 O)", "Bader_charge_e": -0.19}], "atoms_within_3.5_Å_of_the_moving_H_xyz": "H 0.00 0.00 0.00; O 1.00 -0.77 0.71; Zn -1.14 1.16 0.96; In 1.47 0.92 -0.90; In -0.89 -2.05 1.01; In -0.91 -0.98 -2.19; O -1.87 -0.44 2.02; O -0.56 -2.58 -0.94; O 0.32 1.76 2.16; Zn 1.58 0.17 2.37; O 1.17 -0.50 -2.59; O 1.72 2.80 -0.06", "imaginary_wavenumber_cm⁻¹": 1366}, "end": {"hydrogen_is": "a hydroxyl", "hydrogen": [{"nearest_O_Å": 0.969, "next_O_Å": 2.5, "between_those_O_Å": 2.87, "nearest_O's_metals": "Zn at 2.05 Å (4 O), In at 2.34 Å (5 O), In at 2.45 Å (6 O)", "Bader_charge_e": 0.48}], "trapped_electrons": {"of_the_highest_filled_level": "In with 4 O has 24% (and gains 0.87 e), In with 4 O has 7% (and gains 0.20 e)", "closest_of_those_metals": "In–In at 3.12 Å, against 3.22 in the perfect film"}}, "end_over_the_start_eV": {"r²SCAN": 0.24, "HSE06": 0.11, "DD-PBE0": 0.12, "HISS": 0.2, "HSE06, relaxed": 0.11}, "barrier_eV": {"r²SCAN": 1.49, "HSE06": 1.55, "DD-PBE0": 1.61, "HISS": 1.83, "HSE06, relaxed": 1.54}, "barrier's_range_across_methods": {"eV": 0.34, "percent_of_their_mean": 21}, "zero-point_change_eV": -0.08, "rates": {"100 °C": {"prefactor_THz": 2800.0, "log10_of_the_rate_per_second": {"r²SCAN": -4.7, "HSE06": -5.4, "DD-PBE0": -6.2, "HISS": -9.3, "HSE06, relaxed": -5.4}, "range_in_decades": 4.6, "H's_rate_over_D's": 4.0}, "250 °C": {"prefactor_THz": 810.0, "log10_of_the_rate_per_second": {"r²SCAN": 0.5, "HSE06": 0.0, "DD-PBE0": -0.6, "HISS": -2.7, "HSE06, relaxed": 0.1}, "range_in_decades": 3.3, "H's_rate_over_D's": 2.0}, "400 °C": {"prefactor_THz": 540.0, "log10_of_the_rate_per_second": {"r²SCAN": 3.6, "HSE06": 3.2, "DD-PBE0": 2.7, "HISS": 1.0, "HSE06, relaxed": 3.2}, "range_in_decades": 2.5, "H's_rate_over_D's": 1.7}}}, {"hop": "from H on metal to a hydroxyl", "saddles_on_the_way": 1, "H_moves_Å": [2.89], "film's_change": {"furthest_move": "O by 0.66 Å", "move_over_0.5_Å": "1 O and 1 In", "bonds_broken": "1 In–O", "bonds_made": "1 In–O"}, "saddle": {"its_unstable_mode_moves_most": "H", "hydrogen": [{"nearest_O_Å": 1.386, "next_O_Å": 2.94, "between_those_O_Å": 3.78, "nearest_O's_metals": "Ga at 1.89 Å (4 O), In at 2.18 Å (4 O), In at 2.31 Å (6 O)", "its_metals": "In at 1.84 Å (4 O), In at 2.17 Å (4 O)", "Bader_charge_e": -0.04}], "atoms_within_3.5_Å_of_the_moving_H_xyz": "H 0.00 0.00 0.00; O 0.36 -0.80 -1.07; In 0.40 0.79 1.61; In -1.70 -1.24 -0.52; In 0.60 1.07 -2.40; Ga 1.54 -2.28 -1.01; O 0.42 -1.09 2.69; O 1.98 2.00 -1.05; O -1.23 -2.73 0.80; O 2.67 0.44 1.58; O -1.40 1.70 -2.41; O 1.01 2.78 1.61", "imaginary_wavenumber_cm⁻¹": 1124}, "end": {"hydrogen_is": "a hydroxyl", "hydrogen": [{"nearest_O_Å": 1.002, "next_O_Å": 1.71, "between_those_O_Å": 2.71, "nearest_O's_metals": "Ga at 1.91 Å (4 O), In at 2.36 Å (4 O), In at 2.46 Å (6 O)", "Bader_charge_e": 0.59}], "trapped_electrons": {"of_the_highest_filled_level": "In with 4 O has 19% (and gains 0.71 e), In with 4 O has 13% (and gains 0.40 e)", "closest_of_those_metals": "In–In at 2.97 Å, against 3.22 in the perfect film"}}, "end_over_the_start_eV": {"r²SCAN": 0.53, "HSE06": 0.44, "DD-PBE0": 0.47, "HISS": 0.54, "HSE06, relaxed": 0.44}, "barrier_eV": {"r²SCAN": 1.59, "HSE06": 1.58, "DD-PBE0": 1.61, "HISS": 1.7, "HSE06, relaxed": 1.58}, "barrier's_range_across_methods": {"eV": 0.12, "percent_of_their_mean": 8}, "zero-point_change_eV": -0.03, "rates": {"100 °C": {"prefactor_THz": 46.0, "log10_of_the_rate_per_second": {"r²SCAN": -7.8, "HSE06": -7.7, "DD-PBE0": -8.1, "HISS": -9.3, "HSE06, relaxed": -7.7}, "range_in_decades": 1.6, "H's_rate_over_D's": 2.6}, "250 °C": {"prefactor_THz": 25.0, "log10_of_the_rate_per_second": {"r²SCAN": -1.9, "HSE06": -1.8, "DD-PBE0": -2.1, "HISS": -3.0, "HSE06, relaxed": -1.9}, "range_in_decades": 1.2, "H's_rate_over_D's": 1.8}, "400 °C": {"prefactor_THz": 20.0, "log10_of_the_rate_per_second": {"r²SCAN": 1.4, "HSE06": 1.5, "DD-PBE0": 1.2, "HISS": 0.5, "HSE06, relaxed": 1.4}, "range_in_decades": 0.9, "H's_rate_over_D's": 1.6}}}, {"hop": "H moves among the metals", "saddles_on_the_way": 1, "H_moves_Å": [3.83], "film's_change": {"furthest_move": "O by 0.44 Å", "bonds_made": "1 In–O"}, "saddle": {"its_unstable_mode_moves_most": "H", "hydrogen": [{"nearest_O_Å": 2.297, "its_metals": "Zn at 1.70 Å (4 O), Zn at 2.09 Å (3 O)", "Bader_charge_e": -0.38}], "atoms_within_3.5_Å_of_the_moving_H_xyz": "H 0.00 0.00 0.00; Zn 0.03 1.27 -1.14; Zn -1.01 0.93 1.58; O 0.35 2.11 0.85; O 0.62 -0.18 -2.44; O -1.85 -1.57 -0.91; O -1.65 -0.86 2.05; Zn 1.63 1.21 1.96; O 1.48 -0.73 2.36; Ga -2.80 -1.07 0.50; O -1.88 1.82 -1.64; Ga -0.28 -2.02 2.43; O 0.47 -3.09 1.17; In 2.24 -1.34 -2.16; In 2.41 -2.15 1.12", "imaginary_wavenumber_cm⁻¹": 315}, "end": {"hydrogen_is": "H on metal", "hydrogen": [{"nearest_O_Å": 2.368, "its_metals": "Zn at 1.65 Å (3 O), Zn at 1.78 Å (4 O)", "Bader_charge_e": -0.4}]}, "end_over_the_start_eV": {"r²SCAN": 2.15, "HSE06": 2.25, "DD-PBE0": 2.28, "HISS": 2.41, "HSE06, relaxed": 2.2}, "barrier_eV": {"r²SCAN": 2.34, "HSE06": 2.5, "DD-PBE0": 2.55, "HISS": 2.74, "HSE06, relaxed": 2.48}, "barrier's_range_across_methods": {"eV": 0.4, "percent_of_their_mean": 16}, "zero-point_change_eV": -0.04, "rates": {"100 °C": {"prefactor_THz": 21.0, "log10_of_the_rate_per_second": {"r²SCAN": -18.3, "HSE06": -20.5, "DD-PBE0": -21.1, "HISS": -23.7, "HSE06, relaxed": -20.2}, "range_in_decades": 5.4, "H's_rate_over_D's": 1.4}, "250 °C": {"prefactor_THz": 17.0, "log10_of_the_rate_per_second": {"r²SCAN": -9.3, "HSE06": -10.8, "DD-PBE0": -11.3, "HISS": -13.2, "HSE06, relaxed": -10.7}, "range_in_decades": 3.8, "H's_rate_over_D's": 1.3}, "400 °C": {"prefactor_THz": 16.0, "log10_of_the_rate_per_second": {"r²SCAN": -4.3, "HSE06": -5.5, "DD-PBE0": -5.9, "HISS": -7.3, "HSE06, relaxed": -5.4}, "range_in_decades": 3.0, "H's_rate_over_D's": 1.3}}}]}], "note_on_the_runs": "A run of rough relaxations has up to four, with the time of all and the steps of the longest.", "run_times": ["rough r²SCAN relaxations of a search, in our DFT code, 9 runs (168 atoms): 311 to 583 s each on 8 vCPUs (AMD EPYC, Intel Xeon).", "rough r²SCAN bands, with their saddles and descents, in our DFT code, 24 runs (168 atoms): 140 to 1,941 s each on 8 vCPUs (AMD EPYC).", "r²SCAN saddle search and single point, in our DFT code, 3 runs (168 atoms): 255 to 318 s each on 8 vCPUs (AMD EPYC).", "single points in HSE06, DD-PBE0, HISS, with the search for lower states, in our DFT code, 6 runs (168 atoms): 39 to 106 s each on one H200.", "HSE06 saddle search and single point, in our DFT code, 3 runs (168 atoms): 31 to 32 s each on one H200.", "r²SCAN relaxation and single point, in our DFT code, 3 runs (168 atoms): 186 to 268 s each on 8 vCPUs (AMD EPYC).", "HSE06 relaxation and single point, in our DFT code, 3 runs (168 atoms): 22 to 25 s each on one H200.", "the whole cell's rough r²SCAN force constants, by finite differences, in our DFT code, 4 runs (168 atoms): 186 to 208 s each on one H200."]}